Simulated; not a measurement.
{"property": "nucleation of a metal on a surface: a small cluster, flat against heaped", "metal": "Zn", "atoms": 2, "substrate": "bare TiN(111), ending in Ti", "series": ["Zn clusters on bare TiN(111), ending in Ti, by the number of atoms", "Clusters of 2 atoms on bare TiN(111), ending in Ti, by the metal", "Clusters of 2 Zn atoms, by the substrate"], "slab": "The slab was cut from the bulk crystal, with 7 atomic layers, of which 4 are Ti. The lowest 3 are held at the bulk's places. A held layer of O covers its back. Its cell has 96 atoms. This slab's lowest state is magnetic in r²SCAN+rVV10, and more weakly so in RPBE, which wasn't checked against a measurement.", "method": "Plane-wave PAW DFT, with a dipole correction, a 3×3 k-mesh and 0.15 eV of Gaussian smearing, from which the energies are extrapolated to none. PBEsol (cutoff 510 eV) chose the structures. r²SCAN+rVV10 (570 eV) and RPBE (510 eV) relaxed those again wherever they give a value, with no wider search. All are on r²SCAN+rVV10's lattice. In the DFT code each final energy had a search for lower electronic states with collinear spins, which doesn't try every magnetic order. There is no spin–orbit, zero-point or thermal term, and no vibrations were calculated. The free atom is in each method's lowest state, which needn't be the real atom's.", "search": "The learned potentials PET-MAD-S v1.6.0 and PET-OMat-S v1.0.0 (with D3) and a third one relaxed 350 random, grown and altered starts, and any that split or came within 4.3 Å of its periodic image was dropped. PBEsol at 450 eV on a 2×2 k-mesh shifted off Γ began to relax 14 of their low structures, and went on with 8, of which 4 had the full settings. A potential also chose some of the relaxations' steps, but every structure here ends on DFT's own forces (at most 0.06 eV/Å, or 0.08 in the other relaxed methods).", "definitions": "A cluster is heaped if an atom sits on top of others, or stands over 1.2 Å above one and clearly further from the slab, so an upright one counts. Any other is called flat, and can be tilted, puckered or even three-dimensional. Either may be a saddle. One under which a bond of the slab has parted counts apart, as reacted. Reactions, alloying and defects weren't searched for. But for their difference, the energies are of the lower of flat and heaped, and a positive binding is a gain.", "known_errors": "This method missed our own marks against measurements. In r²SCAN+rVV10, dimers' binding on metals had a median error of 47% (0.09 eV; always guessing the measured median gives 34%), too strong in 6 of 14, with the right sign in 10 of 11 changes over 0.1 eV. Lone atoms' binding, nearly all on metals, had a median error of 26% (0.53 eV; always guessing the measured median gives 15%), too strong in 21 of 26, with the right sign in 48 of 62 changes over 0.1 eV. Whether the flat cluster of six is the lower gave the observed wetting in 50 of 59 pairs, and wrongly said 'wets' in 9 and 'does not wet' in 0, while guessing that metals alone are wetted gets 50. No nitride, silica or passivated face was among these. A search of twice the effort from another seed, on 25 random pairs of this sort, ended over 0.1 eV lower for 8 of 129 structures and as much higher for 1 (by at most 1.2 eV, or 11% of that one's binding against free atoms). It found 6 forms that the first hadn't, and missed 3. With a denser mesh (and a metal one layer thicker) or a wider sheet, the binding per atom of 12 clusters of four against free atoms moved by at most 0.09 eV (2%). Heaped less flat moved by at most 0.11 eV (10% of its mean size), but for one case whose new search missed the lowest heap, by 2.0 eV.", "doubts": ["Some of these results are doubtful; see the notes after them."], "energies_eV": {"heaped less flat, for the whole cluster (positive if flat is lower)": {"PBEsol": 1.41, "r²SCAN+rVV10": 1.41, "RPBE": 0.97}, "binding per atom, against lone adatoms": {"PBEsol": 0.07, "r²SCAN+rVV10": 0.08, "RPBE": 0.04}, "binding of the last atom, against a lone adatom": {"PBEsol": 0.15, "r²SCAN+rVV10": 0.16, "RPBE": 0.08}, "energy per atom over the bulk metal": {"PBEsol": -0.37, "r²SCAN+rVV10": -0.31, "RPBE": -0.51}, "binding per atom, against free atoms": {"PBEsol": 1.95, "r²SCAN+rVV10": 1.99, "RPBE": 1.25}}, "agreement_on_the_sign": {"heaped less flat, for the whole cluster (positive if flat is lower)": "all 3 methods agree", "binding per atom, against lone adatoms": "too close to tell, as a value is within 0.04 eV of zero"}, "structures_in_PBEsol": {"surface_cell_ang": [[10.35, 0.0], [-5.17, 8.96]], "flat": {"shape": "a line", "raised_atoms": 0, "distances_between_neighbours_ang": [2.79], "each_atom's_nearest_in_the_slab_ang": ["Ti 2.55, Ti 2.67, Ti 2.72", "Ti 2.55, Ti 2.67, Ti 2.72"], "heights_over_the_clean_slab's_highest_atom_but_H_ang": [2.0, 2.0], "largest_move_of_a_slab_atom_but_H_ang": 0.03, "bader_charge_e": -0.98, "atoms'_Hirshfeld_moments_muB": [0.0, 0.0], "moment_of_the_cell_muB": 4.1, "work_function_eV": 4.21, "binding_within_the_cluster_lifted_off_and_frozen_eV": 0.13, "binding_of_that_frozen_cluster_to_the_slab_eV": 3.77, "distance_to_its_periodic_image_ang": 8.0, "atoms_from_its_middle_ang": ["Zn -1.21 -0.70 0.00", "Zn 1.21 0.70 0.00"], "nearest_slab_atoms_ang": ["Ti -0.37 0.65 -2.00", "Ti 2.21 2.13 -2.01", "Ti -2.95 -0.85 -2.01", "Ti -0.36 -2.34 -2.00", "Ti 2.21 -0.86 -2.00"]}, "heaped": {"shape": "a line", "raised_atoms": 1, "distances_between_neighbours_ang": [2.45], "each_atom's_nearest_in_the_slab_ang": ["Ti 4.64", "Ti 2.63, Ti 2.65, Ti 2.66"], "heights_over_the_clean_slab's_highest_atom_but_H_ang": [4.4, 1.98], "largest_move_of_a_slab_atom_but_H_ang": 0.03, "bader_charge_e": -0.46, "atoms'_Hirshfeld_moments_muB": [0.0, 0.0], "moment_of_the_cell_muB": 5.3, "work_function_eV": 3.83, "binding_within_the_cluster_lifted_off_and_frozen_eV": -0.02, "binding_of_that_frozen_cluster_to_the_slab_eV": 2.51, "distance_to_its_periodic_image_ang": 10.3, "atoms_from_its_middle_ang": ["Zn 0.01 0.19 1.21", "Zn -0.01 -0.19 -1.21"], "nearest_slab_atoms_ang": ["Ti 0.85 -1.66 -3.21", "Ti -1.75 -0.16 -3.21", "Ti 0.85 1.33 -3.21"]}}, "lone_adatom": {"binding_against_the_free_atom_eV": {"PBEsol": 1.88, "r²SCAN+rVV10": 1.91, "RPBE": 1.21}, "in_PBEsol": {"each_atom's_nearest_in_the_slab_ang": ["Ti 2.63, Ti 2.63, Ti 2.64"], "heights_over_the_clean_slab's_highest_atom_but_H_ang": [1.96], "largest_move_of_a_slab_atom_but_H_ang": 0.03, "bader_charge_e": -0.48, "atoms'_Hirshfeld_moments_muB": [0.0], "moment_of_the_cell_muB": 5.4, "work_function_eV": 4.35}}, "free_atom's_unpaired_electrons": {"PBEsol": 0.0, "r²SCAN+rVV10": 0.0, "RPBE": 0.0}, "bulk_metal_cohesive_energy_eV": {"PBEsol": 1.58, "r²SCAN+rVV10": 1.69, "RPBE": 0.74}, "clean_slab_in_PBEsol": {"work_function_eV": 4.6}, "notes_on_the_results": {"doubts": ["The program questioned the state or energy of the heaped cluster in PBEsol (unconfirmed_state), the heaped cluster in r²SCAN+rVV10 (unconfirmed_state) and the heaped cluster in RPBE (unconfirmed_state).", "The clean slab is magnetic in PBEsol, r²SCAN+rVV10 and RPBE, which may be an artefact, and the energies there include whatever of that magnetism the metal quenches."]}, "run_times": ["relaxations with a learned potential, and not DFT, 6 runs (97 to 98 atoms): 1 to 8 s each on one shared H100.", "search for a cluster's structures on the learned potential PET-MAD-S v1.6.0, 2 runs (97 to 98 atoms): 71 to 405 s each on 8 vCPUs (AMD EPYC, Intel Xeon).", "search for a cluster's structures on the learned potential PET-OMat-S v1.0.0, 2 runs (97 to 98 atoms): 155 to 492 s each on 8 vCPUs (AMD EPYC).", "PBEsol points of a first look at a cluster, in the DFT code, 5 runs (97 to 98 atoms): 106 to 198 s each on 16 vCPUs (AMD EPYC 9755, Intel Xeon).", "PBEsol points of a first look at a cluster (first steps chosen on PET-MAD-S v1.6.0, corrected to them), in the DFT code, 6 runs (97 to 98 atoms): 83 to 202 s each on 16 vCPUs (AMD EPYC, AMD EPYC 9755, Intel Xeon, Intel Xeon 6975P-C, Intel Xeon Platinum 8488C).", "PBEsol points of a first look at a cluster (first steps chosen on PET-OMat-S v1.0.0, corrected to them), in the DFT code, 10 runs (97 to 98 atoms): 76 to 199 s each on 16 vCPUs (AMD EPYC, AMD EPYC 9755, Intel Xeon).", "PBEsol points that relax a cluster (first steps chosen on PET-OMat-S v1.0.0, corrected to them), in the DFT code, 3 runs (98 atoms): 142 to 1,991 s each on 16 vCPUs (AMD EPYC, Intel Xeon).", "PBEsol points that relax a cluster, in the DFT code (98 atoms): 67 s on 16 vCPUs (AMD EPYC).", "PBEsol points that relax a cluster (first steps chosen on PET-MAD-S v1.6.0, corrected to them), in the DFT code (98 atoms): 170 s on 16 vCPUs (AMD EPYC).", "PBEsol points that relax a cluster, with the search for lower states (first steps chosen on PET-OMat-S v1.0.0, corrected to them), in the DFT code, 4 runs (97 to 98 atoms): 636 to 3,056 s each on 32 vCPUs (AMD EPYC, AMD EPYC 9755, Intel Xeon).", "PBEsol points that relax a cluster, with the search for lower states (first steps chosen on PET-MAD-S v1.6.0, corrected to them), in the DFT code, 2 runs (97 to 98 atoms): 879 to 1,642 s each on 32 vCPUs (AMD EPYC 9755, Intel Xeon).", "r²SCAN+rVV10 points that relax a cluster, with the search for lower states (first steps chosen on PET-OMat-S v1.0.0, corrected to them), in the DFT code, 2 runs (97 to 98 atoms): 1,383 to 2,099 s each on 32 vCPUs (AMD EPYC, Intel Xeon).", "RPBE points that relax a cluster, with the search for lower states (first steps chosen on PET-OMat-S v1.0.0, corrected to them), in the DFT code, 2 runs (97 to 98 atoms): 375 to 516 s each on 32 vCPUs (AMD EPYC).", "PBEsol single points of a cluster lifted off its slab, with the search for lower states, in the DFT code, 2 runs (2 atoms): 10 to 11 s each on 8 vCPUs (AMD EPYC).", "r²SCAN+rVV10 points that relax a cluster, with the search for lower states (first steps chosen on PET-MAD-S v1.6.0, corrected to them), in the DFT code (98 atoms): 1,492 s on 32 vCPUs (AMD EPYC).", "RPBE points that relax a cluster, with the search for lower states (first steps chosen on PET-MAD-S v1.6.0, corrected to them), in the DFT code (98 atoms): 625 s on 32 vCPUs (AMD EPYC).", "r²SCAN+rVV10 relaxation of a clean slab (96 atoms): 1,530 s on 16 vCPUs (AMD EPYC).", "PBEsol relaxation of a clean slab, 2 runs (96 atoms): 63 to 603 s each on 16 vCPUs (AMD EPYC).", "test of whether clusters break a slab's bonds, on the learned potential PET-MAD-S v1.6.0 (100 atoms): 86 s on 4 vCPUs (Intel Xeon).", "test of whether clusters break a slab's bonds, on the learned potential PET-OMat-S v1.0.0 (100 atoms): 165 s on 4 vCPUs (Intel Xeon).", "drawing of a cluster's random starts, 14 runs (97 to 102 atoms): 2 to 5 s each on 4 vCPUs (AMD EPYC, Intel Xeon).", "RPBE relaxation of a clean slab, 2 runs (96 atoms): 60 to 536 s each on 16 vCPUs (AMD EPYC).", "PBEsol single point of a clean slab, with the search for lower states, in the DFT code (96 atoms): 667 s on 16 vCPUs (AMD EPYC).", "PBEsol states of a free atom in the DFT code (1 atoms): 13 s on 8 vCPUs (AMD EPYC).", "PBEsol relaxation of a bulk metal in the DFT code (2 atoms): 9 s on 8 vCPUs (AMD EPYC).", "r²SCAN+rVV10 single point of a clean slab, with the search for lower states, in the DFT code (96 atoms): 1,490 s on 16 vCPUs (AMD EPYC).", "r²SCAN+rVV10 states of a free atom in the DFT code (1 atoms): 24 s on 8 vCPUs (AMD EPYC).", "r²SCAN+rVV10 relaxation of a bulk metal in the DFT code (2 atoms): 16 s on 8 vCPUs (AMD EPYC).", "RPBE single point of a clean slab, with the search for lower states, in the DFT code (96 atoms): 552 s on 16 vCPUs (AMD EPYC).", "RPBE states of a free atom in the DFT code (1 atoms): 15 s on 8 vCPUs (AMD EPYC).", "RPBE relaxation of a bulk metal in the DFT code (2 atoms): 10 s on 8 vCPUs (AMD EPYC)."]}